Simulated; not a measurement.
{"material": "P4/mmm TiAl(110) on Pnnm RuP₂(101)", "family": "metals on semiconductors and insulators", "design": {"substrate": "RuP2", "film": "TiAl", "fit": 1}, "method": "One abrupt interface between two stoichiometric slabs in vacuum, at 0 K, with the film strained to the substrate. Indices are on the axes of each space group's standard setting. Each crystal was relaxed beforehand in r²SCAN+rVV10 in VASP. The learned potential PET-MAD ranked its faces and endings, and with D3 chose the arrangement, and but for magnetic metals and some other magnets set the film's thinning and inner displacements and each slab's far face, which DFT holds as they are. r²SCAN+rVV10 in our DFT code (PAW, 480 eV, dipole correction) relaxed up to 6 Å on each side of the interface, and the same atoms of each slab alone, for up to three pairs of endings. The values are those of the pair with the highest work of separation less the cost of its two cuts, which is the potential's less what the bare slabs gain in DFT. Band edges are those of the unstrained bulk crystals in HSE06, plus any spin–orbit shift from r²SCAN in VASP, lined up by the atoms' potentials in each slab's middle, and followed to the interface along any field there.", "check_against_measurements": {"summary": "The barriers were compared with published measurements on 249 pairs, whatever face was measured and with a pair's two barriers related by its measured gap, and were 0.45 eV off for electrons and 0.53 for holes (root mean square), with the largest misses on wide gaps. Their differences between two substrates under one metal beat predicting none, though for electrons only narrowly without the gaps of over 5 eV, but those between two metals on one substrate didn't: they were 0.44 eV off against 0.38, though 70% of those measured at 0.2 eV or more had the right sign. The works were compared with those of 62 pairs, mostly from liquid drops on ceramics or glass and then raised by 28% (the median by which the solid metals' calculated surface energies exceed their liquids' measured surface tensions), and were 0.76 J/m² too high on average, most of all on nitrides, SiC and diamond, and their differences were worse than predicting none (1.04 against 0.54 J/m²). The dipole is unchecked. Where two metals' barriers were calculated to differ by 0.65 eV or more, the measured difference was typically a third of that, so a ranking of metals is the calculation's, and may not hold in real contacts. The 25 electron barriers that were calculated at 0.6 eV or less, with 1.5 eV or more for holes, were 0.5 eV too low on average. About a fifth of the library was added after this comparison: most of its magnets, ordered alloys and semimetals, every crystal of over 24 atoms, and those with Pr, Nd or a noble gas. Eleven electron barriers with those metals, seven of them Cr's, were then 0.77 eV off, or 0.43 without Cr on BN, which was 2.2 eV too low. Three more were stopped unfinished.", "properties": {"electron barrier": {"bar": "missed, with an error in a change of substrate of 0.63 eV, against a bar of 0.40 and 1.31 for predicting no change", "least_change_taken_as_resolved": "0.65 eV"}, "hole barrier": {"bar": "missed, with an error in a change of substrate of 0.80 eV, against a bar of 0.40 and 1.71 for predicting no change", "least_change_taken_as_resolved": "0.8 eV"}}, "failed": {"a barrier's change between two metals on one substrate": "an error of 0.44 eV, against a bar of 0.40 and 0.38 for predicting no change", "work of separation": "an error in a change of 1.04 J/m², against a bar of 0.45 and 0.54 for predicting no change"}}, "known_limit": "Against measurements of liquid metals on crystals with a gap, this method's works of separation did worse than predicting no change. They are those of ideal, clean faces, and can be many times the measured ones, above all on diamond, SiC and nitrides.", "warnings": ["Nothing tests how far the two crystals would react in time, or whether this interface could be grown. Other faces, endings or oxygen contents can give very different values."], "caution": "Some of these results are doubtful; see the notes after them.", "substrate": {"formula": "RuP2", "space_group": "Pnnm", "lattice_lengths_A": [5.105, 5.891, 2.889], "face": "(101)", "cells_in_the_ending": 1, "outer_planes_before_relaxing": "P₂, Ru₂ at 0.4 Å, P₂ at 0.8 Å, P₂ at 2.5 Å", "on_the_relaxed_bare_face": "each element's outermost atom lies at a depth of 0.0 Å for P and 0.4 Å for Ru", "hse06_gap_eV": 1.05, "r2scan_rvv10_gap_without_spin_orbit_coupling_eV": 0.61, "spin_orbit_coupling_included": true, "bare_ionisation_energy_eV": 5.54, "bare_electron_affinity_eV": 4.5}, "film": {"formula": "TiAl", "space_group": "P4/mmm", "lattice_lengths_A": [2.806, 2.806, 4.061], "face": "(110)", "cells_in_the_ending": 1, "outer_planes_before_relaxing": "TiAl, TiAl at 2.0 Å", "on_the_relaxed_bare_face": "each element's outermost atom lies at a depth of 0.0 Å for Al and 0.0 Å for Ti", "note": "The lattice lengths are the unstrained crystal's, and the bare levels the strained film's.", "bare_work_function_eV": 4.01}, "fit": "2 cells of TiAl(110) on 1 of RuP₂(101), with [1-11] along [10-1], in 34.6 Å² and 78 atoms; the film is strained by +4.8% and +2.3% in the plane and −3.2% along its normal", "values": {"electron_barrier_eV": 0.27, "hole_barrier_eV": 0.78, "work_of_separation_J_per_m2": 3.8, "shortest_distance_across_A": 2.44, "interface_dipole_eV": -0.75}, "standard_errors": {}, "definitions": {"electron_barrier_eV": "The substrate's conduction edge less the Fermi level.", "hole_barrier_eV": "The Fermi level less the substrate's valence edge.", "work_of_separation_J_per_m2": "The energy to part the interface into two relaxed slabs, with the film still strained.", "shortest_distance_across_A": "The shortest distance between an atom of the substrate and one of the film.", "interface_dipole_eV": "How far joining raises the film's levels against the substrate's, from where a common vacuum level puts them."}, "search": ["the learned potential PET-MAD, with D3's dispersion, relaxed 32 placings, and has a work of separation of 3.99 J/m² for this one", "RuP₂ ends, before relaxing and in one cell of its face, in P₂, Ru₂ at 0.4 Å, P₂ at 0.8 Å, P₂ at 2.5 Å", "TiAl ends, before relaxing and in one cell of its face, in TiAl, TiAl at 2.0 Å", "TiAl's (110) is (100) on the fcc-like axes that are often used for it"], "other_endings": [], "bonding": "shortest distance across 2.44 Å (Ti–P, the film's atom first); contacts within 1.17 times their covalent radii and 0.7 Å of both atoms' shortest: Ti–P 14.5 per nm² at 2.44–3.07 Å, Al–P 2.9 per nm² at 2.44 Å, Al–Ru 5.8 per nm² at 2.58–2.63 Å, Ti–Ru 8.7 per nm² at 2.99–3.14 Å", "structure": {"cell_A": [[5.865, 0.0, 0.0], [0.0, 5.891, 0.0], [0.0, 0.0, 46.08]], "symbols": "P P Ru Ru P P P P Ru Ru P P P P Ru Ru P P P P Ru Ru P P P P Ru Ru P P P P Ru Ru P P P P Ru Ru P P P P Ru Ru P P P P Ru Ru P P Ti Al Ti Al Ti Al Ti Al Ti Al Ti Al Ti Al Ti Al Ti Al Ti Al Ti Al Ti Al", "substrate_atoms": 54, "positions_from_the_learned_potential_A": [[4.82, 3.72, 7.0], [1.89, 5.12, 6.99], [5.6, 5.83, 7.4], [2.66, 3.01, 7.4], [0.47, 2.19, 7.51], [3.4, 0.76, 7.51], [3.39, 3.68, 9.4], [0.46, 5.16, 9.4], [4.11, 0.01, 9.83], [1.17, 2.94, 9.83], [4.84, 2.2, 10.2], [1.91, 0.75, 10.2], [1.95, 3.69, 11.9], [4.88, 5.15, 11.9], [2.67, 0.0, 12.31], [5.6, 2.95, 12.31], [3.39, 2.2, 12.72], [0.46, 0.74, 12.72], [0.53, 3.69, 14.41], [3.46, 5.15, 14.41], [1.25, 0.0, 14.82], [4.18, 2.95, 14.82], [1.97, 2.2, 15.23], [4.9, 0.74, 15.23], [4.97, 3.69, 16.93], [2.04, 5.15, 16.93], [5.69, 0.0, 17.34], [2.76, 2.95, 17.34], [0.55, 2.2, 17.74], [3.48, 0.74, 17.74], [3.55, 3.69, 19.44], [0.62, 5.15, 19.44], [4.27, 0.0, 19.85], [1.34, 2.95, 19.85], [4.99, 2.2, 20.26], [2.06, 0.74, 20.26], [2.13, 3.69, 21.96], [5.06, 5.15, 21.96], [2.85, 0.0, 22.37], [5.78, 2.95, 22.37], [3.57, 2.2, 22.77], [0.63, 0.74, 22.77], [0.71, 3.69, 24.44], [3.63, 5.15, 24.45], [1.42, 0.0, 24.86], [4.37, 2.96, 24.86], [2.13, 2.21, 25.27], [5.09, 0.74, 25.27], [5.03, 3.74, 26.99], [2.11, 5.1, 27.11], [5.8, 0.03, 27.34], [2.85, 2.89, 27.31], [0.63, 2.26, 27.83], [3.61, 0.73, 27.64], [0.57, 5.21, 39.06], [0.58, 2.26, 39.09], [2.04, 0.79, 37.16], [2.04, 3.74, 37.21], [0.58, 5.2, 35.27], [3.51, 5.21, 35.27], [2.05, 0.78, 33.38], [2.04, 3.74, 33.38], [0.58, 5.19, 31.49], [3.5, 5.21, 31.44], [2.02, 0.84, 29.47], [2.03, 3.74, 29.6], [3.5, 2.26, 39.06], [3.51, 5.21, 39.09], [4.98, 3.73, 37.16], [4.98, 0.79, 37.21], [3.51, 2.26, 35.27], [0.58, 2.26, 35.27], [4.97, 3.73, 33.38], [4.98, 0.79, 33.37], [3.51, 2.27, 31.51], [0.59, 2.27, 31.47], [4.95, 3.76, 29.52], [4.98, 0.78, 29.69]], "relaxed_positions_A": [[4.82, 3.72, 7.0], [1.89, 5.12, 6.99], [5.6, 5.83, 7.4], [2.66, 3.01, 7.4], [0.47, 2.19, 7.51], [3.4, 0.76, 7.51], [3.39, 3.68, 9.4], [0.46, 5.16, 9.4], [4.11, 0.01, 9.83], [1.17, 2.94, 9.83], [4.84, 2.2, 10.2], [1.91, 0.75, 10.2], [1.95, 3.69, 11.9], [4.88, 5.15, 11.9], [2.67, 0.0, 12.31], [5.6, 2.95, 12.31], [3.39, 2.2, 12.72], [0.46, 0.74, 12.72], [0.53, 3.69, 14.41], [3.46, 5.15, 14.41], [1.25, 0.0, 14.82], [4.18, 2.95, 14.82], [1.97, 2.2, 15.23], [4.9, 0.74, 15.23], [4.97, 3.69, 16.93], [2.04, 5.15, 16.93], [5.69, 0.0, 17.34], [2.76, 2.95, 17.34], [0.55, 2.2, 17.74], [3.48, 0.74, 17.74], [3.55, 3.69, 19.44], [0.62, 5.15, 19.44], [4.27, 0.0, 19.85], [1.34, 2.95, 19.85], [4.99, 2.2, 20.26], [2.06, 0.74, 20.26], [2.13, 3.69, 21.96], [5.06, 5.15, 21.96], [2.85, 0.0, 22.37], [5.78, 2.95, 22.37], [3.57, 2.2, 22.77], [0.63, 0.74, 22.77], [0.71, 3.69, 24.45], [3.64, 5.14, 24.47], [1.42, -0.01, 24.87], [4.37, 2.95, 24.88], [2.14, 2.19, 25.28], [5.1, 0.74, 25.28], [5.04, 3.72, 27.01], [2.13, 5.09, 27.04], [5.82, 0.0, 27.38], [2.86, 2.88, 27.36], [0.63, 2.23, 27.82], [3.6, 0.68, 27.7], [0.55, 5.31, 39.12], [0.55, 2.37, 39.15], [2.02, 0.89, 37.23], [2.02, 3.84, 37.28], [0.56, 5.31, 35.34], [3.49, 5.31, 35.34], [2.03, 0.89, 33.46], [2.02, 3.84, 33.43], [0.55, 5.3, 31.53], [3.48, 5.31, 31.48], [2.02, 0.99, 29.53], [2.01, 3.85, 29.6], [3.48, 2.37, 39.12], [3.49, 5.31, 39.15], [4.96, 3.84, 37.23], [4.96, 0.9, 37.28], [3.49, 2.36, 35.34], [0.56, 2.37, 35.34], [4.96, 3.84, 33.46], [4.96, 0.89, 33.42], [3.5, 2.39, 31.55], [0.58, 2.38, 31.51], [4.92, 3.87, 29.52], [4.97, 0.87, 29.72]], "largest_force_eV_per_A": 0.062}, "notes_on_the_results": {"warnings": ["The slab of RuP₂ carries a field, by which its levels are put 0.30 eV lower at the interface than in its middle. The values are less sure for that.", "Alone, the slab of RuP₂ has states deep in its gap, as a face that isn't fully reconstructed does. Its bare levels, the dipole and the work may therefore be far from a real surface's, and so may the line-up where the crystals hardly bond."]}, "run_times": ["structure search with the learned potential PET-MAD and D3 (78 atoms): 179 s on 16 vCPUs (AMD EPYC).", "r²SCAN+rVV10 potentials and edges of a bulk crystal in our DFT code (6 atoms): 6 s on 16 vCPUs (AMD EPYC).", "HSE06 band edges of a bulk crystal in our DFT code (6 atoms): 5 s on 16 vCPUs (AMD EPYC).", "r²SCAN+rVV10 relaxation of a slab in our DFT code, 3 runs (24 to 78 atoms): 35 to 970 s each on 16 vCPUs (AMD EPYC, Intel Xeon).", "r²SCAN+rVV10 single point of a slab in our DFT code, 3 runs (24 to 78 atoms): 26 to 126 s each on 16 vCPUs (Intel Xeon)."]}